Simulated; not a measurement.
{"material": "amorphous Si₉₅Ti₅ oxynitride with 23% N", "family": "silicate, aluminate and oxynitride glasses", "design": {"Al": 0, "Mg": 0, "Sr": 0, "La": 0, "Y": 0, "Sc": 0, "Ta": 0, "Ti": 5, "nitrogen": 23}, "nominal_atomic_percent": {"Si": 34.01, "Ti": 1.79, "O": 49.44, "N": 14.77}, "method": "One small cell of this glass, which a learned potential quenched from the melt. r²SCAN in the DFT code relaxed the atoms without spin, in a cell whose volume the potential had set, and HSE06 was run on the result. A gap lies between a cell's highest filled and lowest empty levels at Γ, so tail and defect states count. The formation energy is from the elements' crystals and O₂ and N₂ molecules, with no correction. The quench is many orders of magnitude faster than any real melt's, and the glass has no hydrogen or pores, so a deposited film may be denser or lighter. This composition may crystallise, unmix or lose nitrogen when it is really melted.", "check_against_measurements": "None of these values has been checked against measurements.", "atoms_in_the_cell": {"N": 12, "O": 40, "Si": 27, "Ti": 2}, "shows_crystalline_order": false, "formation_energy_ev_per_atom": -2.381, "r2scan_gap_ev": 1.304, "hse06_gap_ev": 2.389, "relaxation": {"converged": true, "steps": 7, "energy_change_ev": -0.159, "largest_force_left_ev_per_angstrom": 0.031}, "structure_from_the_learned_potential": {"cubic_cell_side_angstrom": 10.303, "positions_angstrom": {"N": [[0.346, 2.932, 3.646], [7.68, 7.225, 9.85], [4.974, 8.872, 5.292], [2.746, 1.935, 8.937], [2.304, 8.64, 0.067], [1.558, 2.619, 0.647], [6.652, 7.639, 7.35], [7.438, 9.872, 9.239], [3.996, 6.502, 0.783], [1.731, 6.466, 6.794], [2.164, 8.623, 4.764], [8.563, 9.767, 6.816]], "O": [[0.706, 8.976, 6.913], [0.902, 7.232, 2.832], [5.85, 10.242, 7.406], [6.35, 6.611, 2.293], [7.268, 4.075, 2.394], [4.15, 3.832, 0.231], [4.774, 9.192, 1.127], [5.22, 2.375, 8.306], [9.833, 8.895, 4.483], [4.84, 4.94, 3.054], [9.759, 5.735, 8.533], [3.285, 8.902, 7.232], [7.354, 1.936, 0.711], [9.798, 1.291, 5.616], [7.934, 1.898, 7.698], [6.727, 5.81, 4.744], [7.859, 9.578, 1.448], [9.823, 8.533, 0.198], [0.114, 1.646, 8.152], [10.263, 4.669, 6.045], [3.975, 7.451, 3.266], [5.644, 5.556, 9.095], [1.265, 4.785, 2.077], [9.362, 7.107, 6.346], [0.539, 0.39, 10.235], [8.519, 1.123, 3.123], [7.944, 4.479, 10.064], [3.235, 3.737, 6.88], [4.348, 6.102, 6.42], [4.034, 1.449, 1.104], [0.885, 9.645, 2.294], [6.006, 0.714, 2.58], [8.452, 3.283, 4.73], [3.807, 1.088, 6.48], [9.503, 5.499, 3.563], [4.925, 8.046, 9.249], [3.658, 10.171, 3.255], [3.069, 5.455, 8.78], [9.489, 3.144, 1.293], [9.639, 6.048, 0.946]], "Si": [[1.126, 1.647, 9.463], [3.733, 8.793, 4.119], [0.667, 3.26, 1.957], [0.875, 8.658, 3.585], [4.577, 0.23, 1.984], [0.926, 9.283, 0.648], [3.072, 5.374, 7.16], [9.329, 1.965, 4.224], [3.206, 2.515, 0.219], [8.796, 5.899, 9.873], [6.205, 7.083, 8.944], [3.841, 8.173, 0.197], [4.225, 5.315, 9.893], [4.442, 9.877, 6.599], [8.233, 8.813, 0.046], [9.634, 8.687, 6.087], [4.688, 6.406, 2.292], [0.053, 5.993, 7.011], [7.959, 3.494, 1.04], [9.249, 1.079, 7.133], [9.774, 4.244, 4.556], [7.476, 0.732, 1.967], [3.721, 2.314, 7.585], [6.476, 5.243, 3.225], [2.039, 8.179, 6.449], [0.166, 5.937, 2.303], [7.185, 9.251, 7.654]], "Ti": [[5.746, 7.052, 5.785], [6.678, 1.368, 8.838]]}}, "structure_relaxed_by_dft": {"cubic_cell_side_angstrom": 10.303, "positions_angstrom": {"N": [[0.329, 2.95, 3.657], [7.655, 7.227, 9.832], [4.968, 8.913, 5.307], [2.722, 1.949, 8.927], [2.321, 8.685, 0.102], [1.572, 2.558, 0.679], [6.618, 7.638, 7.329], [7.427, 9.859, 9.238], [3.989, 6.508, 0.801], [1.727, 6.479, 6.819], [2.181, 8.593, 4.735], [8.572, 9.752, 6.847]], "O": [[0.723, 8.996, 6.892], [0.916, 7.254, 2.762], [5.843, 10.26, 7.431], [6.392, 6.56, 2.224], [7.288, 4.051, 2.398], [4.141, 3.827, 0.24], [4.838, 9.147, 1.13], [5.213, 2.338, 8.335], [9.841, 8.863, 4.483], [4.86, 4.92, 3.03], [9.753, 5.733, 8.557], [3.272, 8.938, 7.236], [7.363, 1.929, 0.685], [9.744, 1.288, 5.616], [7.924, 1.887, 7.724], [6.701, 5.835, 4.711], [7.874, 9.58, 1.448], [9.822, 8.496, 0.196], [0.119, 1.673, 8.126], [10.263, 4.675, 6.077], [4.142, 7.435, 3.341], [5.611, 5.557, 9.098], [1.263, 4.776, 2.055], [9.364, 7.115, 6.377], [0.496, 0.366, 10.178], [8.502, 1.165, 3.122], [7.921, 4.47, 10.066], [3.265, 3.766, 6.894], [4.329, 6.141, 6.436], [4.057, 1.391, 1.018], [0.856, 9.676, 2.295], [5.996, 0.718, 2.575], [8.465, 3.318, 4.776], [3.799, 1.116, 6.478], [9.552, 5.514, 3.591], [4.899, 8.048, 9.234], [3.648, 10.138, 3.2], [3.05, 5.462, 8.8], [9.511, 3.145, 1.287], [9.58, 6.015, 0.975]], "Si": [[1.113, 1.642, 9.467], [3.754, 8.798, 4.107], [0.685, 3.248, 1.967], [0.875, 8.661, 3.563], [4.59, 0.2, 1.948], [0.917, 9.294, 0.639], [3.072, 5.398, 7.185], [9.307, 2.003, 4.232], [3.21, 2.501, 0.21], [8.772, 5.893, 9.884], [6.168, 7.078, 8.929], [3.844, 8.178, 0.208], [4.199, 5.316, 9.917], [4.432, 9.91, 6.607], [8.238, 8.801, 0.05], [9.651, 8.684, 6.089], [4.732, 6.386, 2.278], [0.045, 5.999, 7.037], [7.983, 3.489, 1.046], [9.249, 1.075, 7.147], [9.798, 4.26, 4.577], [7.469, 0.731, 1.966], [3.713, 2.328, 7.59], [6.489, 5.232, 3.202], [2.055, 8.194, 6.442], [0.175, 5.938, 2.3], [7.168, 9.241, 7.654]], "Ti": [[5.701, 7.071, 5.747], [6.673, 1.356, 8.865]]}}, "run_times": ["a learned potential's quench at 7 K/ps in LAMMPS, 4 melts to a run, 4 runs (397 to 402 atoms): 3,921 to 4,341 s each on 4 vCPUs (AMD EPYC).", "a learned potential's quench of 6 small cells in LAMMPS (81 atoms): 338 s on 4 vCPUs (AMD EPYC).", "r²SCAN relaxation, 6 runs (81 atoms): 39 to 131 s each on 16 vCPUs (Intel Xeon).", "r²SCAN single point, 6 runs (81 atoms): 5 to 15 s each on 16 vCPUs (AMD EPYC, Intel Xeon).", "HSE06 single point, 6 runs (81 atoms): 22 to 41 s each on 16 vCPUs (Intel Xeon)."]}